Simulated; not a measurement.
{"formula": "BaCuCm2O5", "space_group": "P4/mbm", "property": "effective masses", "method": {"name": "r²SCAN without spin–orbit coupling or phonons, as the bare bands' conductivity masses, averaged over each edge's carriers at 300 K", "program": "The DFT code and BoltzTraP2 26.3.1"}, "notes": ["A carrier's mass is the harmonic mean over directions.", "The distance to the next band is the least at one k-point, among the states within 0.1 eV of the edge.", "The moments are held in their order, which a real crystal may have lost at 300 K. Another order, even of nearly the same energy, can halve or double a heavy mass.", "In reality an actinide's 5f bands are much changed by spin–orbit coupling and by correlation, which are left out, so the figures for any edge that is made of them are only a rough guide.", "Coordinates of k are in the reciprocal axes of the conventional cell.", "The remaining notes are on the crystal's structure and ground state.", "Nearly all the compounds of Cm from which the hull is built are copies of like elements' compounds, so a missing competing phase is likelier than usual.", "With spin–orbit coupling a gap in r²SCAN is usually too narrow, so it needn't be nearer the real one than the gap without.", "r²SCAN can choose the wrong magnetic order, or give one to a crystal that really has none."], "caution": "Some of these results are doubtful; see the notes after them.", "structure": {"cell": {"a": 6.664, "c": 5.811}, "sites": [["Ba", "2a", 0, 0, 0], ["Cu", "2d", 0, 0.5, 0], ["Cm", "4h", 0.173, 0.673, 0.5], ["O", "2b", 0, 0, 0.5], ["O", "8k", 0.3597, 0.8597, 0.2429]], "relaxed_in": "r²SCAN", "starting_structure": "a guess, made by putting other elements into another crystal's structure, with its cell estimated from like compounds, by learned potentials and a fit to DFT's volumes"}, "values": {"electron_mass_mₑ": 4.2, "electron_masses_by_direction_mₑ": {"in the ab plane": 7.5, "along c": 2.2}, "electron_density_of_states_mass_mₑ": 6.4, "effective_density_of_conduction_states_at_300_K_per_cm3": 4.1e+20, "conduction_bottom_at": "near k = (0.31, 0.31, 0.5)", "distance_to_the_next_conduction_band_of_its_spin_eV": 1.71, "hole_mass_mₑ": 9.6, "hole_masses_by_direction_mₑ": {"in the ab plane": 9.9, "along c": 9.0}, "hole_density_of_states_mass_mₑ": 9.8, "effective_density_of_valence_states_at_300_K_per_cm3": 7.7e+20, "valence_top_at": "M", "distance_to_the_next_valence_band_of_its_spin_eV": 0.0}, "ground_state": {"method": "r²SCAN", "program": "dft", "energy_above_hull_meV_per_atom": 0, "magnetic_order": "antiferromagnetic"}, "notes_on_the_results": {"notes": ["The conduction band comes within 0.02 eV of its bottom at a point near k = (0.3, 0.3, 0.5) too.", "The gap of these bands, 1.48 eV, is well under HSE06's, 3.37, so their edges may be other states than the real ones, or have other shapes.", "The remaining notes are on the crystal's structure and ground state.", "Without a U, the gap in r²SCAN of a compound with moments on an open d shell can be several times too narrow."], "on_the_method": {"known_error": "We have no test on magnets or on bands as narrow as its electrons' and holes', whose masses depend strongly on the functional, and whose real carriers often hop as small polarons."}}, "run_times": {"this_property": ["r²SCAN single point with band energies, 6 runs (18 atoms, 144 k-points, spin-polarised): from 66 s (bands at 45 k-points) to 2.6 min (bands at 320 k-points) on 16 vCPUs (Intel Xeon), summing to 11 min.", "BoltzTraP2, band interpolation and Boltzmann transport (18 atoms, 10 bands, 518 irreducible k-points): 5 s on 4 vCPUs (Intel Xeon).", "Together these used 3.0 vCPU-hours."]}}